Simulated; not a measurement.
{"material": "amorphous La₆₀Si₃₅Y₅ oxide", "family": "silicate, aluminate and oxynitride glasses", "design": {"Al": 0, "Mg": 0, "Sr": 0, "La": 60, "Y": 5, "Sc": 0, "Ta": 0, "Ti": 0, "nitrogen": 0}, "nominal_atomic_percent": {"La": 22.43, "Si": 13.08, "Y": 1.87, "O": 62.62}, "method": "One small cell of this glass, which a learned potential quenched from the melt. r²SCAN in the DFT code relaxed the atoms without spin, in a cell whose volume the potential had set, and HSE06 was run on the result. A gap lies between a cell's highest filled and lowest empty levels at Γ, so tail and defect states count. The formation energy is from the elements' crystals and O₂ and N₂ molecules, with no correction. The quench is many orders of magnitude faster than any real melt's, and the glass has no hydrogen or pores, so a deposited film may be denser or lighter. This composition may crystallise or unmix when it is really melted.", "check_against_measurements": "None of these values has been checked against measurements.", "atoms_in_the_cell": {"La": 18, "O": 50, "Si": 10, "Y": 2}, "shows_crystalline_order": false, "formation_energy_ev_per_atom": -3.499, "r2scan_gap_ev": 4.352, "hse06_gap_ev": 5.421, "relaxation": {"converged": true, "steps": 8, "energy_change_ev": -0.115, "largest_force_left_ev_per_angstrom": 0.053}, "structure_from_the_learned_potential": {"cubic_cell_side_angstrom": 10.662, "positions_angstrom": {"La": [[1.721, 2.13, 2.539], [9.542, 6.676, 9.328], [4.91, 7.367, 3.341], [5.377, 1.128, 1.261], [1.932, 9.857, 9.121], [6.85, 4.404, 10.517], [2.288, 2.11, 6.341], [8.752, 1.772, 2.638], [2.285, 5.743, 7.451], [9.418, 0.309, 6.787], [6.919, 7.013, 6.365], [0.52, 3.142, 9.342], [0.564, 9.244, 3.764], [5.828, 1.31, 7.779], [5.428, 3.702, 4.013], [10.273, 4.505, 5.156], [4.385, 0.141, 4.542], [2.371, 6.009, 0.801]], "O": [[6.141, 10.095, 10.085], [6.737, 3.436, 8.158], [10.521, 2.36, 3.961], [0.11, 6.628, 7.226], [9.725, 8.17, 2.065], [6.918, 10.509, 5.957], [8.05, 0.481, 8.646], [4.387, 8.485, 5.519], [3.553, 5.401, 2.998], [2.768, 8.087, 7.749], [9.478, 7.116, 4.9], [8.991, 4.568, 3.075], [9.021, 10.436, 4.358], [2.275, 3.571, 4.403], [0.767, 5.052, 2.14], [2.312, 8.267, 2.302], [0.907, 3.812, 6.997], [6.5, 5.895, 4.245], [0.368, 8.619, 10.399], [2.527, 3.221, 0.3], [4.317, 5.015, 10.181], [7.21, 6.417, 9.33], [3.085, 3.33, 8.396], [4.735, 2.076, 5.818], [5.379, 8.12, 7.922], [2.087, 0.357, 4.323], [3.888, 10.381, 7.356], [8.247, 5.115, 6.631], [0.842, 0.96, 8.085], [1.572, 6.052, 4.941], [7.751, 1.125, 0.548], [6.681, 0.474, 3.413], [4.08, 1.943, 2.968], [3.653, 8.193, 0.101], [10.105, 3.094, 1.035], [8.61, 9.334, 10.61], [4.55, 9.588, 2.271], [3.962, 5.214, 5.562], [0.272, 9.082, 6.092], [9.057, 4.148, 8.986], [4.994, 2.451, 10.0], [7.062, 8.537, 4.12], [8.876, 2.599, 6.724], [9.047, 5.598, 0.809], [6.53, 3.207, 2.008], [1.099, 5.474, 9.612], [8.763, 8.243, 7.246], [6.352, 6.987, 1.52], [2.719, 10.603, 0.672], [10.447, 10.612, 1.623]], "Si": [[7.699, 10.617, 10.12], [10.028, 7.738, 6.314], [3.239, 9.214, 1.342], [7.424, 10.092, 4.451], [2.769, 5.123, 4.43], [10.001, 9.237, 0.87], [9.946, 4.577, 1.723], [4.12, 8.751, 7.115], [8.218, 3.805, 7.6], [3.737, 3.498, 9.884]], "Y": [[5.844, 7.875, 10.172], [8.172, 6.752, 2.86]]}}, "structure_relaxed_by_dft": {"cubic_cell_side_angstrom": 10.662, "positions_angstrom": {"La": [[1.728, 2.088, 2.556], [9.539, 6.664, 9.29], [4.907, 7.374, 3.347], [5.384, 1.138, 1.268], [1.937, 9.855, 9.127], [6.851, 4.39, 10.493], [2.321, 2.14, 6.376], [8.765, 1.758, 2.621], [2.319, 5.751, 7.476], [9.448, 0.311, 6.748], [6.898, 7.041, 6.4], [0.516, 3.149, 9.355], [0.554, 9.162, 3.762], [5.884, 1.296, 7.754], [5.471, 3.67, 4.025], [10.323, 4.493, 5.108], [4.371, 0.115, 4.543], [2.37, 5.981, 0.848]], "O": [[6.146, 10.128, 10.032], [6.721, 3.472, 8.119], [10.5, 2.343, 3.979], [0.119, 6.613, 7.212], [9.719, 8.173, 2.055], [6.943, 10.515, 5.968], [8.124, 0.472, 8.64], [4.365, 8.443, 5.541], [3.581, 5.355, 3.051], [2.76, 8.103, 7.769], [9.541, 7.167, 4.864], [8.953, 4.555, 3.075], [9.031, 10.415, 4.352], [2.17, 3.573, 4.405], [0.703, 5.13, 2.177], [2.337, 8.283, 2.312], [0.913, 3.819, 7.01], [6.472, 5.933, 4.259], [0.315, 8.638, 10.368], [2.532, 3.234, 0.335], [4.31, 5.013, 10.167], [7.196, 6.436, 9.292], [3.04, 3.325, 8.434], [4.758, 2.047, 5.834], [5.358, 8.111, 7.934], [2.072, 0.339, 4.279], [3.904, 10.387, 7.343], [8.258, 5.135, 6.607], [0.865, 0.97, 8.072], [1.632, 6.088, 4.964], [7.744, 1.172, 0.504], [6.693, 0.522, 3.438], [4.087, 1.943, 2.992], [3.671, 8.159, 0.12], [10.123, 3.12, 1.051], [8.552, 9.332, 10.653], [4.577, 9.592, 2.246], [3.927, 5.065, 5.64], [0.298, 9.086, 6.113], [9.051, 4.156, 8.944], [4.982, 2.45, 9.99], [7.029, 8.574, 4.123], [8.821, 2.601, 6.681], [9.011, 5.588, 0.794], [6.517, 3.206, 1.989], [1.089, 5.483, 9.636], [8.784, 8.233, 7.234], [6.356, 6.975, 1.511], [2.735, 10.579, 0.654], [10.442, 10.616, 1.601]], "Si": [[7.703, 10.632, 10.107], [10.055, 7.742, 6.31], [3.267, 9.205, 1.336], [7.43, 10.115, 4.454], [2.781, 5.085, 4.47], [9.978, 9.241, 0.863], [9.915, 4.594, 1.729], [4.106, 8.755, 7.123], [8.207, 3.822, 7.562], [3.731, 3.495, 9.898]], "Y": [[5.86, 7.894, 10.18], [8.145, 6.758, 2.86]]}}, "run_times": ["a learned potential's quench at 7 K/ps in LAMMPS, 4 melts to a run, 4 runs (396 to 401 atoms): 2,825 to 4,601 s each on 4 vCPUs (AMD EPYC).", "a learned potential's quench of 6 small cells in LAMMPS (80 atoms): 291 s on 4 vCPUs (AMD EPYC).", "r²SCAN relaxation, 6 runs (78 to 83 atoms): 31 to 263 s each on 16 vCPUs (AMD EPYC, Intel Xeon).", "r²SCAN single point, 6 runs (78 to 83 atoms): 7 to 16 s each on 16 vCPUs (AMD EPYC).", "HSE06 single point, 6 runs (78 to 83 atoms): 13 to 52 s each on 16 vCPUs (AMD EPYC, Intel Xeon)."]}